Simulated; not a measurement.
{"property": "nucleation of a metal on a surface: a small cluster, flat against heaped", "metal": "Zn", "atoms": 2, "substrate": "W(110), with half a layer of O in threefold hollows (2×1)", "series": ["Zn clusters on W(110), with half a layer of O in threefold hollows (2×1), by the number of atoms", "Clusters of 2 atoms on W(110), with half a layer of O in threefold hollows (2×1), by the metal", "Clusters of 2 Zn atoms, by the substrate"], "slab": "The slab was cut from the bulk crystal, with 4 atomic layers. The lowest 2 are held at the bulk's places. Its cell has 72 atoms.", "method": "Plane-wave PAW DFT, with a dipole correction, a 3×3 k-mesh and 0.15 eV of Gaussian smearing, from which the energies are extrapolated to none. r²SCAN+rVV10 (cutoff 570 eV) chose the structures. RPBE (510 eV) and PBEsol (510 eV) relaxed those again wherever they give a value, with no wider search. All are on r²SCAN+rVV10's lattice. In the DFT code each final energy had a search for lower electronic states with collinear spins, which doesn't try every magnetic order. There is no spin–orbit, zero-point or thermal term, and no vibrations were calculated. The free atom is in each method's lowest state, which needn't be the real atom's.", "search": "The learned potentials PET-MAD-S v1.6.0 and PET-OMat-S v1.0.0 (with D3) and a third one relaxed 350 random, grown and altered starts, and any that split or came within 4.3 Å of its periodic image was dropped. r²SCAN+rVV10 at 450 eV on a 2×2 k-mesh shifted off Γ began to relax 13 of their low structures, and went on with 3, of which 2 had the full settings. A potential also chose some of the relaxations' steps, but every structure here ends on DFT's own forces (at most 0.06 eV/Å, or 0.08 in the other relaxed methods).", "definitions": "A cluster is heaped if an atom sits on top of others, or stands over 1.2 Å above one and clearly further from the slab, so an upright one counts. Any other is called flat, and can be tilted, puckered or even three-dimensional. Either may be a saddle. One under which a bond of the slab has parted counts apart, as reacted. Reactions, alloying and defects weren't searched for. But for their difference, the energies are of the lower of flat and heaped, and a positive binding is a gain.", "known_errors": "This method missed our own marks against measurements. In r²SCAN+rVV10, dimers' binding on metals had a median error of 47% (0.09 eV; always guessing the measured median gives 34%), too strong in 6 of 14, with the right sign in 10 of 11 changes over 0.1 eV. Lone atoms' binding, nearly all on metals, had a median error of 26% (0.53 eV; always guessing the measured median gives 15%), too strong in 21 of 26, with the right sign in 48 of 62 changes over 0.1 eV. Whether the flat cluster of six is the lower gave the observed wetting in 50 of 59 pairs, and wrongly said 'wets' in 9 and 'does not wet' in 0, while guessing that metals alone are wetted gets 50. No nitride, silica or passivated face was among these. A search of twice the effort from another seed, on 25 random pairs of this sort, ended over 0.1 eV lower for 8 of 129 structures and as much higher for 1 (by at most 1.2 eV, or 11% of that one's binding against free atoms). It found 6 forms that the first hadn't, and missed 3. With a denser mesh (and a metal one layer thicker) or a wider sheet, the binding per atom of 12 clusters of four against free atoms moved by at most 0.09 eV (2%). Heaped less flat moved by at most 0.11 eV (10% of its mean size), but for one case whose new search missed the lowest heap, by 2.0 eV.", "energies_eV": {"binding per atom, against lone adatoms": {"r²SCAN+rVV10": 0.19, "RPBE": 0.11, "PBEsol": 0.16}, "binding of the last atom, against a lone adatom": {"r²SCAN+rVV10": 0.38, "RPBE": 0.22, "PBEsol": 0.32}, "energy per atom over the bulk metal": {"r²SCAN+rVV10": 0.37, "RPBE": 0.27, "PBEsol": 0.34}, "binding per atom, against free atoms": {"r²SCAN+rVV10": 1.32, "RPBE": 0.47, "PBEsol": 1.24}}, "agreement_on_the_sign": {"binding per atom, against lone adatoms": "all 3 methods agree"}, "forms_not_found": {"heaped": "Of the heaped structures that r²SCAN+rVV10 followed, 5 became flat."}, "structures_in_r²SCAN+rVV10": {"surface_cell_ang": [[10.95, 0.0], [-3.65, 10.32]], "flat": {"shape": "a line", "raised_atoms": 0, "distances_between_neighbours_ang": [2.61], "each_atom's_nearest_in_the_slab_ang": ["O 2.65, W 2.66, W 2.75, W 2.93", "W 2.65, W 2.77, O 2.79, W 2.80"], "heights_over_the_clean_slab's_highest_atom_but_H_ang": [1.0, 0.95], "largest_move_of_a_slab_atom_but_H_ang": 0.11, "bader_charge_e": 0.28, "atoms'_Hirshfeld_moments_muB": [0.0, 0.0], "moment_of_the_cell_muB": 0.0, "work_function_eV": 4.68, "binding_within_the_cluster_lifted_off_and_frozen_eV": 0.02, "binding_of_that_frozen_cluster_to_the_slab_eV": 2.61, "distance_to_its_periodic_image_ang": 8.4, "atoms_from_its_middle_ang": ["Zn 0.37 -1.25 0.02", "Zn -0.37 1.25 -0.02"], "nearest_slab_atoms_ang": ["W 0.17 2.72 -2.16", "O -2.05 -1.70 -0.95", "W 1.06 0.14 -2.13", "W -0.66 -2.62 -2.13", "O -2.97 0.89 -0.95", "W -1.61 -0.05 -2.17", "W 1.97 -2.48 -2.10", "O 2.61 0.95 -0.95", "O 1.67 3.54 -0.96", "W -2.44 2.57 -2.08", "O 3.45 -1.65 -0.94"]}}, "lone_adatom": {"binding_against_the_free_atom_eV": {"r²SCAN+rVV10": 1.13, "RPBE": 0.37, "PBEsol": 1.08}, "in_r²SCAN+rVV10": {"each_atom's_nearest_in_the_slab_ang": ["W 2.61, O 2.66, W 2.75, W 2.89"], "heights_over_the_clean_slab's_highest_atom_but_H_ang": [0.95], "largest_move_of_a_slab_atom_but_H_ang": 0.08, "bader_charge_e": 0.17, "atoms'_Hirshfeld_moments_muB": [0.0], "moment_of_the_cell_muB": 0.0, "work_function_eV": 4.8}}, "free_atom's_unpaired_electrons": {"r²SCAN+rVV10": 0.0, "RPBE": 0.0, "PBEsol": 0.0}, "bulk_metal_cohesive_energy_eV": {"r²SCAN+rVV10": 1.69, "RPBE": 0.74, "PBEsol": 1.58}, "clean_slab_in_r²SCAN+rVV10": {"work_function_eV": 5.13}, "run_times": ["relaxations with a learned potential, and not DFT, 4 runs (73 to 74 atoms): 1 to 8 s each on one shared H100.", "search for a cluster's structures on the learned potential PET-MAD-S v1.6.0, 2 runs (73 to 74 atoms): 147 to 189 s each on 8 vCPUs (AMD EPYC, Intel Xeon).", "search for a cluster's structures on the learned potential PET-OMat-S v1.0.0, 2 runs (73 to 74 atoms): 102 to 122 s each on 8 vCPUs (AMD EPYC, Intel Xeon).", "r²SCAN+rVV10 points of a first look at a cluster, in the DFT code, 6 runs (73 to 74 atoms): 10 to 11 s each on one H100.", "r²SCAN+rVV10 points of a first look at a cluster (first steps chosen on PET-MAD-S v1.6.0, corrected to them), in the DFT code, 2 runs (73 to 74 atoms): 19 to 20 s each on one H100.", "r²SCAN+rVV10 points of a first look at a cluster (first steps chosen on PET-OMat-S v1.0.0, corrected to them), in the DFT code, 8 runs (73 to 74 atoms): 16 to 23 s each on one H100.", "r²SCAN+rVV10 points that relax a cluster (first steps chosen on PET-OMat-S v1.0.0, corrected to them), in the DFT code, 2 runs (74 atoms): 14 to 32 s each on one H100.", "r²SCAN+rVV10 points that relax a cluster, with the search for lower states (first steps chosen on PET-OMat-S v1.0.0, corrected to them), in the DFT code (74 atoms): 50 s on one H100.", "r²SCAN+rVV10 points that relax a cluster, with the search for lower states (first steps chosen on PET-MAD-S v1.6.0, corrected to them), in the DFT code, 2 runs (73 to 74 atoms): 48 to 53 s each on one H100.", "RPBE points that relax a cluster, with the search for lower states (first steps chosen on PET-MAD-S v1.6.0, corrected to them), in the DFT code, 2 runs (73 to 74 atoms): 35 to 37 s each on one H100.", "PBEsol points that relax a cluster, with the search for lower states (first steps chosen on PET-MAD-S v1.6.0, corrected to them), in the DFT code, 2 runs (73 to 74 atoms): 30 to 31 s each on one H100.", "r²SCAN+rVV10 single points of a cluster lifted off its slab, with the search for lower states, in the DFT code (2 atoms): 9 s on one H100.", "r²SCAN+rVV10 relaxation of a clean slab (72 atoms): 1,632 s on 16 vCPUs (Intel Xeon).", "test of whether clusters break a slab's bonds, on the learned potential PET-MAD-S v1.6.0 (76 atoms): 102 s on 4 vCPUs (AMD EPYC).", "test of whether clusters break a slab's bonds, on the learned potential PET-OMat-S v1.0.0 (76 atoms): 102 s on 4 vCPUs (AMD EPYC).", "drawing of a cluster's random starts, 14 runs (73 to 78 atoms): 2 to 4 s each on 4 vCPUs (AMD EPYC, Intel Xeon).", "RPBE relaxation of a clean slab, 2 runs (72 atoms): 111 to 597 s each on 16 vCPUs (Intel Xeon).", "PBEsol relaxation of a clean slab, 2 runs (72 atoms): 80 to 734 s each on 16 vCPUs (AMD EPYC, Intel Xeon).", "r²SCAN+rVV10 single point of a clean slab, with the search for lower states, in the DFT code (72 atoms): 975 s on 16 vCPUs (AMD EPYC).", "r²SCAN+rVV10 states of a free atom in the DFT code (1 atoms): 24 s on 8 vCPUs (AMD EPYC).", "r²SCAN+rVV10 relaxation of a bulk metal in the DFT code (2 atoms): 16 s on 8 vCPUs (AMD EPYC).", "RPBE single point of a clean slab, with the search for lower states, in the DFT code (72 atoms): 310 s on 16 vCPUs (AMD EPYC).", "RPBE states of a free atom in the DFT code (1 atoms): 15 s on 8 vCPUs (AMD EPYC).", "RPBE relaxation of a bulk metal in the DFT code (2 atoms): 10 s on 8 vCPUs (AMD EPYC).", "PBEsol single point of a clean slab, with the search for lower states, in the DFT code (72 atoms): 642 s on 16 vCPUs (AMD EPYC).", "PBEsol states of a free atom in the DFT code (1 atoms): 13 s on 8 vCPUs (AMD EPYC).", "PBEsol relaxation of a bulk metal in the DFT code (2 atoms): 9 s on 8 vCPUs (AMD EPYC)."]}